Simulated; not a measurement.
{"series": "Ti at the Σ11 (113)[1-10] symmetric tilt boundary of fcc metals", "what_changes": "the host", "about": "These values are gathered from the members' own records, and the series may have further members that aren't given here. A pair of members is compared in the methods that have both. The methods disagree on it if two put it in opposite orders, each by more than any stated margin, and it's otherwise too close to tell if one is within that margin. Signs are counted likewise. A percentage is null where the mean size is within the margin. Agreement between methods doesn't show that they're right.", "quantities": [{"quantity": "segregation energy, in eV: the guest's lowest form at the boundary less its lowest in the bulk, so negative where it's bound", "methods_and_checks": ["r²SCAN relaxations, from a learned potential's search, with the other methods as single points on those structures, scaled to their own lattices. They're at 0 K, with one guest in a small periodic cell. In our tests on 14 cases in metals, twice the area moved the lowest segregation energy by 0.04 eV on average (6% of the mean size, and at most 0.20 eV), and the change in the work of separation by 0.05 eV on average (5% of the mean size, and at most 0.39 eV). Harder searches on other potentials found a form over 0.05 eV lower, in the bulk or at the boundary, in none of 40 random cases, and on the faces in 1 of 40. This sort missed its lab check, of segregation energies in metals. Differences between guests' enthalpies in one metal were off by 0.43 eV, or 139% of their measured size. The median of three of our higher-energy boundaries stood for a polycrystal. Ours is the lowest site's energy at 0 K, while a measurement is made hot, and averages over many sites."], "members": [{"member": "Al", "note": "In our tests transition metals in aluminium still felt their images in cells of this size, so the values may be off by about 0.1 eV, which can be all of a weak binding.", "r²SCAN": -0.08, "PBEsol": -0.06, "RPBE": -0.06}, {"member": "Cu", "r²SCAN": -0.17, "PBEsol": -0.18, "RPBE": -0.14}, {"member": "Rh", "r²SCAN": -0.05, "PBEsol": -0.06, "RPBE": -0.04}, {"member": "Ir", "r²SCAN": 0.0, "PBEsol": 0.0, "RPBE": 0.0}], "agreement": {"margin": 0.05, "all methods": {"on_each_member's_sign": {"agree": 2, "disagree": 0, "too_close_to_tell": 2}, "on_each_pair's_order": {"agree": 4, "disagree": 0, "too_close_to_tell": 2}}, "PBEsol against r²SCAN": {"on_each_member's_sign": {"agree": 2, "disagree": 0, "too_close_to_tell": 2}, "on_each_pair's_order": {"agree": 4, "disagree": 0, "too_close_to_tell": 2}, "mean_difference": 0.0, "mean_absolute_difference_as_percent_of_the_mean_size": 13.3, "mean_absolute_difference_in_changes_between_members_as_percent_of_their_mean_size": 18.5}, "RPBE against r²SCAN": {"on_each_member's_sign": {"agree": 2, "disagree": 0, "too_close_to_tell": 2}, "on_each_pair's_order": {"agree": 4, "disagree": 0, "too_close_to_tell": 2}, "mean_difference": 0.015, "mean_absolute_difference_as_percent_of_the_mean_size": 20.0, "mean_absolute_difference_in_changes_between_members_as_percent_of_their_mean_size": 18.5}}}, {"quantity": "change in the ideal work of separation, in eV for each guest, when the boundary is parted into two free faces, with the guest in its lowest form on or just under either face", "methods_and_checks": ["r²SCAN relaxations, from a learned potential's search, with the other methods as single points on those structures, scaled to their own lattices. They're at 0 K, with one guest in a small periodic cell. In our tests on 14 cases in metals, twice the area moved the lowest segregation energy by 0.04 eV on average (6% of the mean size, and at most 0.20 eV), and the change in the work of separation by 0.05 eV on average (5% of the mean size, and at most 0.39 eV). Harder searches on other potentials found a form over 0.05 eV lower, in the bulk or at the boundary, in none of 40 random cases, and on the faces in 1 of 40. This sort passed its lab check, of the sign of a guest's effect on cohesion in metals. Most of those measurements are loose, and the size of the change is unchecked."], "members": [{"member": "Al", "note": "In our tests transition metals in aluminium still felt their images in cells of this size, so the values may be off by about 0.1 eV, which can be all of a weak binding.", "r²SCAN": 0.04, "PBEsol": 0.06, "RPBE": 0.05}, {"member": "Cu", "r²SCAN": -0.04, "PBEsol": -0.03, "RPBE": -0.06}, {"member": "Rh", "r²SCAN": -0.06, "PBEsol": -0.06, "RPBE": -0.06}, {"member": "Ir", "r²SCAN": -0.13, "PBEsol": -0.12, "RPBE": -0.12}], "agreement": {"margin": 0.05, "all methods": {"on_each_member's_sign": {"agree": 2, "disagree": 0, "too_close_to_tell": 2}, "on_each_pair's_order": {"agree": 5, "disagree": 0, "too_close_to_tell": 1}}, "PBEsol against r²SCAN": {"on_each_member's_sign": {"agree": 2, "disagree": 0, "too_close_to_tell": 2}, "on_each_pair's_order": {"agree": 5, "disagree": 0, "too_close_to_tell": 1}, "mean_difference": 0.01, "mean_absolute_difference_as_percent_of_the_mean_size": 14.8, "mean_absolute_difference_in_changes_between_members_as_percent_of_their_mean_size": 11.3}, "RPBE against r²SCAN": {"on_each_member's_sign": {"agree": 2, "disagree": 0, "too_close_to_tell": 2}, "on_each_pair's_order": {"agree": 5, "disagree": 0, "too_close_to_tell": 1}, "mean_difference": 0.0, "mean_absolute_difference_as_percent_of_the_mean_size": 14.8, "mean_absolute_difference_in_changes_between_members_as_percent_of_their_mean_size": 18.9}}}]}